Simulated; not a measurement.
{"title": "A radical breaks one of a surface atom's bonds (the etchant: H; the surface: 4H-SiC(000-1), with one F on each top C atom; the site: 1; the bond: to *Si (a back bond); the atom's end groups: F₃; the atom's bonds to the solid: 1; the atom that the radical attacks: the reacting one; the earlier steps: 2 × F₂)", "sort": "a radical breaks one of a surface atom's bonds", "series": [{"series": "A radical breaks one of a surface atom's bonds (the surface: 4H-SiC(000-1), with one F on each top C atom; the site: 1; the bond: to *Si (a back bond); the atom's end groups: F₃; the atom's bonds to the solid: 1; the atom that the radical attacks: the reacting one; the earlier steps: 2 × F₂)", "what_changes": "the etchant", "here": "H"}, {"series": "A radical breaks one of a surface atom's bonds (the etchant: H; the atom's end groups: F₃; the atom's bonds to the solid: 1; the atom that the radical attacks: the reacting one; the earlier steps: 2 × F₂; the kind of bond: one to the solid)", "what_changes": "the surface and its site", "here": "4H-SiC(000-1), with one F on each top C atom; site 1; (*Si)CF₃; bond to *Si (a back bond)"}, {"series": "A radical breaks one of a surface atom's bonds (the etchant: H; the surface: 4H-SiC(000-1), with one F on each top C atom; the site: 1; the atom's end groups at first: F; the atom that the radical attacks: the reacting one; the kind of bond: one to the solid; the earlier steps' gas: F₂)", "what_changes": "the number of earlier steps on that atom", "here": "2, (*Si)CF₃, bond to *Si (a back bond)"}], "method": "The structures were to be converged with r²SCAN+rVV10 on a slab, in VASP 6.6.1, after any search for them with a learned potential.", "no_result": "An earlier step's product didn't relax, or didn't hold together, in DFT. ", "run_times": ["r²SCAN+rVV10 relaxation in VASP, with the learned potential PET-MAD choosing the steps (120 atoms): 377 s on 16 vCPUs (AMD EPYC).", "r²SCAN+rVV10 single point in VASP, after a rough start in RPBE, 3 runs (120 to 122 atoms): 210 to 1,023 s each on 32 vCPUs (AMD EPYC).", "search for the lowest product with the learned potential PET-MAD and D3(BJ) (122 atoms): 343 s on 16 vCPUs (AMD EPYC).", "r²SCAN+rVV10 relaxation in VASP, with the learned potential PET-MAD choosing the steps, 2 runs (120 to 122 atoms): 251 to 548 s each on 32 vCPUs (AMD EPYC).", "r²SCAN+rVV10 relaxation of a molecule in VASP, with the learned potential PET-MAD choosing the steps (2 atoms): 123 s on 8 vCPUs (AMD EPYC).", "r²SCAN+rVV10 single point of a molecule in VASP, after a rough start in RPBE (2 atoms): 95 s on 8 vCPUs (AMD EPYC)."]}